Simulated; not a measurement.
{"film": "amorphous In–Ga oxide (In:Ga = 1:2)", "defect": "an oxygen vacancy", "series": "Oxygen vacancies in amorphous In–Ga oxide (In:Ga = 1:2), from site to site", "method": "Plane-wave PAW DFT in our DFT code, at the one k-point (¼, ¼, ¼) and at the film's own fixed lattice. r²SCAN found the structures, with the middle of a smooth cutoff at 330 eV in the searches and then at 540 eV. HSE06, DD-PBE0 and HISS are single points at those structures, at 510 eV. DD-PBE0 has 1/ε∞ = 0.284 of exact exchange, by the film's calculated ε∞, and HISS is a double range-separated hybrid. An even number of electrons was relaxed without spin, and then tested for a lower magnetic state in r²SCAN, but in the hybrids only at saddles with a narrow gap. \"HSE06, relaxed\" is no single point, but has each structure converged again in HSE06. At each charge DFT relaxed starting structures about the site, and for a full shell that stayed there a learned potential proposed more. The lowest form at the site was taken, which needn't be the lowest in the cell. Where hops were searched, it then settled, step by step, into any lower minimum that it reaches with its electrons kept, either over less than 0.2 eV or, if that minimum is no hop away, by a way no higher than its lowest hop. Values are for the settled form unless they say otherwise. A vacancy lies at that O site of the perfect film which is left over when all O are matched to those by the least movement, so it can move while trapped electrons stay on some of the same metals. An ionised one often settles at another site, and its main level then includes that move. Annealing, which wasn't done, would let an ionised one find lower sites and the glass close up further about it, and so raise its levels. A hop moves an O or H by over 1.5 Å to another site, or changes what an H is bonded to. It keeps any trapped electrons at every minimum and saddle on its way, and in r²SCAN has a barrier back of at least 0.15 eV. Its barrier is r²SCAN's highest saddle over the start, with no zero-point energy or correction for images. Where it has several, those within 0.1 eV of that one were tested too, and some lower ones, as where its prefactor is large. Its rate adds the waiting time over any of them that lengthens the wait by a quarter or more in some method. An untested one may still be the slowest. A rate is along that one way, and counts no time in any minimum but the start. A hop's end may fall further. A single hop may be undone, so these aren't the activation energies of diffusion. Climbing-image nudged elastic bands (NEBs) ran towards the likeliest neighbouring minima. A saddle was sought at each hump, and any that converged was relaxed down both sides, until saddles, or NEBs with no hump, joined the two ends, or a few rounds had run. The lowest hops found are given, with each sort of end in turn. Rates are from harmonic transition-state theory with quantum modes and no thermal expansion, times Skodje and Truhlar's tunnelling factor for a parabolic barrier. A prefactor is one saddle's rate divided by exp(−barrier/kT), so it includes the zero-point energy, which the barrier leaves out. Every method's rate has r²SCAN's prefactor, in which any other mode within 15 cm⁻¹ of zero counts as 15. The modes are the whole cell's, at the lower cutoff. Structures and charges are r²SCAN's. In, Ga and Zn count as bonded to O within 2.65, 2.35 and 2.5 Å, and to H within 2.45, 2.2 and 2.25. A bond to O is broken or made if it passes that by 0.15 Å on both sides. Coordinates are in Å from the O, the vacant site, the H or the middle of two H.", "film's_making": "The film is modelled by 8 cubic, periodic and stoichiometric cells of 180 atoms, with no surface and no hydrogen of their own. A learned potential cooled each from a melt, at 10 K/ps from 1,900 to 700 K, at no pressure. r²SCAN relaxed the cells to zero pressure, though a cube keeps a shear stress of about 1 GPa, and aged them: it put a vacancy (neutral, and +2) or a proton at each O, or a hydride beside each metal atom, relaxed, undid that and relaxed again, and kept any form that was over 0.04 eV lower with no O–O or metal–metal bond. A wider search can still find lower ones. A sputtered or ALD film isn't made so, and its structure may differ.", "known_errors": "At 34 sites r²SCAN's search was repeated with twice the effort and another seed. Of their 50 lowest barriers, 37 stayed within 0.05 eV. The rest moved by a median of 24%, and three several-fold, mostly as the defect began in another form. At the full cutoff and with opposite finite differences, 12 hops' r²SCAN prefactors moved by 0.08 of a decade (root mean square; 20%), but the harmonic approximation itself wasn't tested. Converged again in cells eight times as large, in r²SCAN at the lower cutoff, 61 barriers moved by 0.10 eV (root mean square; 12% of their mean), and most where the defect rearranges the film widely. Nine more had saddles whose filled level lay over r²SCAN's conduction edge or within 0.3 eV of it, and at least four of those ionised. Even with their electrons kept at the defect, the nine fell by 25% on average (17% in HSE06 at those structures), and two by over 75%. At the same structures, 31 r²SCAN barriers differed in VASP by 0.05 eV (root mean square; 6%). Against the RPA at the same structures, 36 barriers of defects with H were on average 12% lower in r²SCAN, and 7 to 8% in HSE06 and DD-PBE0, while HISS's scattered by 12%. For 24 of bare vacancies, the root mean square difference was 5% in HSE06 and DD-PBE0, 10% in r²SCAN and 14% in HISS. ", "lab_check": "We found no measured barrier or rate that is known to be this defect's, so these values are unchecked. Models of films' anneals and transistors' drift that were built on like calculations have missed their tests against measurements.", "cell": {"atoms": "In24 Ga48 O108", "side_Å": 13.1, "film's_density_g/cm³": 5.82}, "site": "cell 2, site 159 (In4), an O that was chosen at random, apart from its cell's others", "charges": [{"charge": "+2", "start": {"vacant_O_site_in_the_perfect_film": {"its_metals_(and_how_many_O_each_has)": "In at 2.11 Å (6 O), In at 2.20 Å (5 O), In at 2.24 Å (5 O), In at 2.29 Å (6 O)", "Bader_charge_e": -1.29, "electron's_potential_energy_over_the_mean_at_O_eV": 0.09}}, "search": "12 relaxations at neighbouring places, 28 NEBs and 26 saddles, after pooling with another search in this cell", "hops": [{"hop": "the vacancy moves", "saddles_on_the_way": 3, "at_the_highest": "a rearrangement on the way", "film's_change": {"furthest_move": "O by 2.22 Å", "move_over_0.5_Å": "5 O, 1 Ga and 1 In", "bonds_broken": "2 In–O and 3 Ga–O", "bonds_made": "3 In–O and 1 Ga–O"}, "saddle": {"its_unstable_mode_moves_most": "Ga", "moving_O's_metals": "In at 2.11 Å (5 O), In at 2.19 Å (5 O), In at 2.20 Å (5 O)", "atoms_within_3.5_Å_of_the_moving_O_xyz": "O 0.00 0.00 0.00; In 1.54 1.24 0.73; In -1.56 1.06 1.12; In 1.03 -1.81 -0.72; O 1.58 -0.08 -2.04; Ga 0.09 0.76 -2.61; O 0.01 2.48 1.24; O -2.31 -0.93 1.46; O -0.94 -2.34 -1.48; O 2.65 -0.58 1.34; Ga -2.12 -2.17 0.04", "imaginary_wavenumber_cm⁻¹": 97}, "end": {"metals_about_the_emptied_site": "In2Ga"}, "end_over_the_start_eV": {"r²SCAN": 0.04, "HSE06": -0.1, "DD-PBE0": -0.14, "HISS": -0.24, "HSE06, relaxed": -0.09}, "barrier_eV": {"r²SCAN": 0.6, "HSE06": 0.55, "DD-PBE0": 0.53, "HISS": 0.48, "HSE06, relaxed": 0.55}, "barrier's_range_across_methods": {"eV": 0.12, "percent_of_their_mean": 22}, "repeats": [{"method": "Exact exchange with RPA correlation in our DFT code, on r²SCAN's orbitals, with a screening cutoff of 200 eV and at the same k-point and structures. The program warns of so coarse a mesh, but in one InGaZnO₄ cell a 2×2×2 one moved a level and two barriers by under 0.01 eV (about 1% of a barrier).", "barrier_eV": 0.55}], "zero-point_change_eV": 0.03, "rates": {"100 °C": {"prefactor_THz": 0.6, "log10_of_the_rate_per_second": {"r²SCAN": 3.7, "HSE06": 4.4, "DD-PBE0": 4.6, "HISS": 5.3, "HSE06, relaxed": 4.4}, "range_in_decades": 1.6}, "250 °C": {"prefactor_THz": 0.74, "log10_of_the_rate_per_second": {"r²SCAN": 6.1, "HSE06": 6.6, "DD-PBE0": 6.8, "HISS": 7.2, "HSE06, relaxed": 6.6}, "range_in_decades": 1.2}, "400 °C": {"prefactor_THz": 0.81, "log10_of_the_rate_per_second": {"r²SCAN": 7.4, "HSE06": 7.8, "DD-PBE0": 7.9, "HISS": 8.3, "HSE06, relaxed": 7.8}, "range_in_decades": 0.9}}}, {"hop": "the vacancy moves", "saddles_on_the_way": 2, "at_the_highest": "a rearrangement on the way", "film's_change": {"furthest_move": "O by 1.82 Å", "move_over_0.5_Å": "3 O and 2 Ga", "bonds_broken": "1 In–O and 2 Ga–O", "bonds_made": "1 In–O and 2 Ga–O"}, "saddle": {"its_unstable_mode_moves_most": "O", "moving_O's_metals": "In at 2.00 Å (6 O), In at 2.05 Å (5 O)", "atoms_within_3.5_Å_of_the_moving_O_xyz": "O 0.00 0.00 0.00; In 1.62 -1.15 0.25; In -1.53 -1.17 0.71; O -0.15 -2.87 -0.13; O 0.81 2.42 -1.44; Ga 0.16 -1.10 -2.71; Ga -0.42 2.91 -0.15; O -1.49 -0.14 2.53; In 0.08 1.12 2.89; O 1.65 -1.90 -1.91; O 2.84 0.16 1.42; O -3.15 -0.32 -0.29; O -1.86 2.37 -1.12; O -0.42 2.77 1.71; O 3.12 0.32 -1.25", "imaginary_wavenumber_cm⁻¹": 143}, "end": {"metals_about_the_emptied_site": "In2Ga"}, "end_over_the_start_eV": {"r²SCAN": 0.29, "HSE06": 0.23, "DD-PBE0": 0.2, "HISS": 0.13, "HSE06, relaxed": 0.23}, "barrier_eV": {"r²SCAN": 1.01, "HSE06": 1.01, "DD-PBE0": 1.01, "HISS": 1.04, "HSE06, relaxed": 1.01}, "barrier's_range_across_methods": {"eV": 0.03, "percent_of_their_mean": 3}, "zero-point_change_eV": 0.01, "other_saddles_that_slow_it": [{"over_r²SCAN's_highest_eV": {"r²SCAN": -0.05, "HSE06": -0.08, "DD-PBE0": -0.09, "HISS": -0.11}, "imaginary_wavenumber_cm⁻¹": 115, "zero-point_change_eV": 0.02, "prefactor_THz": {"100 °C": 2.4, "250 °C": 2.7, "400 °C": 2.9}}], "rates": {"100 °C": {"prefactor_THz": 4.6, "log10_of_the_rate_per_second": {"r²SCAN": -1.1, "HSE06": -1.0, "DD-PBE0": -1.1, "HISS": -1.4, "HSE06, relaxed": -1.0}, "range_in_decades": 0.4}, "250 °C": {"prefactor_THz": 5.2, "log10_of_the_rate_per_second": {"r²SCAN": 2.8, "HSE06": 2.9, "DD-PBE0": 2.9, "HISS": 2.6, "HSE06, relaxed": 2.9}, "range_in_decades": 0.2}, "400 °C": {"prefactor_THz": 5.5, "log10_of_the_rate_per_second": {"r²SCAN": 4.9, "HSE06": 5.0, "DD-PBE0": 5.0, "HISS": 4.9, "HSE06, relaxed": 5.0}, "range_in_decades": 0.2}}, "notes": ["Its rates count the other saddle given too, while the barrier and the prefactor beside them are those of r²SCAN's highest alone. A height over it is from single points at both saddles, as the search left them, with spin tested only at a narrow gap. Relaxed HSE06 takes HSE06's."]}, {"hop": "the vacancy moves", "saddles_on_the_way": 3, "film's_change": {"furthest_move": "O by 2.42 Å", "move_over_0.5_Å": "5 O, 3 In and 2 Ga", "bonds_broken": "7 In–O and 4 Ga–O", "bonds_made": "5 In–O and 3 Ga–O"}, "saddle": {"its_unstable_mode_moves_most": "In", "moving_O's_metals": "In at 2.16 Å (5 O), In at 2.24 Å (5 O), In at 2.33 Å (5 O)", "atoms_within_3.5_Å_of_the_moving_O_xyz": "O 0.00 0.00 0.00; In 0.53 -0.24 -2.08; In -0.62 2.15 0.07; In 0.24 -0.69 2.21; In -1.80 -2.11 0.02; O -1.72 -1.27 1.90; O 1.98 1.32 -1.66; O -2.44 1.44 -0.66; O 0.19 -3.00 -0.24; O 1.12 2.76 0.86; O -0.15 1.24 3.09; In 2.89 1.78 0.13; O -0.89 -1.85 -2.79; O 2.01 -1.79 -2.21", "imaginary_wavenumber_cm⁻¹": 47}, "end": {"metals_about_the_emptied_site": "In2Ga"}, "end_over_the_start_eV": {"r²SCAN": 1.44, "HSE06": 1.46, "DD-PBE0": 1.45, "HISS": 1.52, "HSE06, relaxed": 1.47}, "barrier_eV": {"r²SCAN": 2.0, "HSE06": 2.08, "DD-PBE0": 2.09, "HISS": 2.19, "HSE06, relaxed": 2.07}, "barrier's_range_across_methods": {"eV": 0.19, "percent_of_their_mean": 9}, "zero-point_change_eV": -0.02, "rates": {"100 °C": {"prefactor_THz": 39.0, "log10_of_the_rate_per_second": {"r²SCAN": -13.4, "HSE06": -14.5, "DD-PBE0": -14.7, "HISS": -15.9, "HSE06, relaxed": -14.4}, "range_in_decades": 2.6}, "250 °C": {"prefactor_THz": 40.0, "log10_of_the_rate_per_second": {"r²SCAN": -5.6, "HSE06": -6.4, "DD-PBE0": -6.6, "HISS": -7.5, "HSE06, relaxed": -6.4}, "range_in_decades": 1.8}, "400 °C": {"prefactor_THz": 41.0, "log10_of_the_rate_per_second": {"r²SCAN": -1.3, "HSE06": -2.0, "DD-PBE0": -2.1, "HISS": -2.8, "HSE06, relaxed": -1.9}, "range_in_decades": 1.4}}}, {"hop": "the vacancy moves", "saddles_on_the_way": 2, "film's_change": {"furthest_move": "O by 3.25 Å", "move_over_0.5_Å": "5 O and 2 Ga", "bonds_broken": "2 In–O and 3 Ga–O", "bonds_made": "2 In–O and 1 Ga–O"}, "saddle": {"its_unstable_mode_moves_most": "O", "moving_O's_metals": "In at 1.97 Å (4 O), In at 2.24 Å (5 O), In at 2.28 Å (5 O)", "atoms_within_3.5_Å_of_the_moving_O_xyz": "O 0.00 0.00 0.00; In -1.19 1.51 -0.41; In -0.06 -1.20 1.89; In 2.28 0.08 0.05; O 1.65 -1.70 0.86; O 1.72 0.49 -1.92; In 0.35 -0.91 -2.74; O -0.27 0.77 2.94; O -2.89 0.43 -0.89; O -1.99 -1.88 1.60; O 2.40 1.65 1.37; O -2.36 1.85 1.41; Ga 1.48 -3.07 -0.36", "imaginary_wavenumber_cm⁻¹": 38}, "end": {"metals_about_the_emptied_site": "In2Ga"}, "end_over_the_start_eV": {"r²SCAN": 1.38, "HSE06": 1.38, "DD-PBE0": 1.38, "HISS": 1.41, "HSE06, relaxed": 1.37}, "barrier_eV": {"r²SCAN": 2.09, "HSE06": 2.16, "DD-PBE0": 2.19, "HISS": 2.31, "HSE06, relaxed": 2.16}, "barrier's_range_across_methods": {"eV": 0.22, "percent_of_their_mean": 10}, "zero-point_change_eV": 0.0, "rates": {"100 °C": {"prefactor_THz": 7.9, "log10_of_the_rate_per_second": {"r²SCAN": -15.3, "HSE06": -16.3, "DD-PBE0": -16.7, "HISS": -18.3, "HSE06, relaxed": -16.3}, "range_in_decades": 3.0}, "250 °C": {"prefactor_THz": 8.1, "log10_of_the_rate_per_second": {"r²SCAN": -7.2, "HSE06": -7.9, "DD-PBE0": -8.2, "HISS": -9.3, "HSE06, relaxed": -7.9}, "range_in_decades": 2.1}, "400 °C": {"prefactor_THz": 8.2, "log10_of_the_rate_per_second": {"r²SCAN": -2.7, "HSE06": -3.3, "DD-PBE0": -3.5, "HISS": -4.4, "HSE06, relaxed": -3.3}, "range_in_decades": 1.7}}}]}, {"charge": "0", "start": {"vacant_O_site_in_the_perfect_film": {"its_metals_(and_how_many_O_each_has)": "In at 2.11 Å (6 O), In at 2.20 Å (5 O), In at 2.24 Å (5 O), In at 2.29 Å (6 O)", "Bader_charge_e": -1.29, "electron's_potential_energy_over_the_mean_at_O_eV": 0.09}, "trapped_electrons": {"of_the_highest_filled_level": "In with 3 O has 23% (and gains 0.75 e), In with 4 O has 14% (and gains 0.35 e)", "closest_of_those_metals": "In–In at 2.94 Å, against 3.59 in the perfect film"}}, "search": "13 relaxations at neighbouring places, 10 NEBs and 14 saddles", "ionising": "It can give electrons to the conduction band. In r²SCAN the lowest such way found has its top 1.19 eV over the start. That is only an upper bound, and has no rate, since the band lies well over its true edge at this k-point.", "hops": [{"hop": "the vacancy moves", "saddles_on_the_way": 1, "film's_change": {"furthest_move": "O by 1.99 Å", "move_over_0.5_Å": "1 O, 2 In and 1 Ga", "bonds_broken": "1 Ga–O", "bonds_made": "4 In–O"}, "saddle": {"its_unstable_mode_moves_most": "O", "moving_O's_metals": "In at 2.08 Å (5 O), In at 2.17 Å (5 O), Ga at 2.28 Å (4 O), In at 2.38 Å (5 O)", "atoms_within_3.5_Å_of_the_moving_O_xyz": "O 0.00 0.00 0.00; In -0.59 -1.56 -1.24; In -1.58 0.87 1.21; Ga 2.10 0.21 -0.88; In 1.53 -0.08 1.82; O -0.14 1.21 2.56; O 1.18 0.13 -2.59; O 0.33 -1.82 2.30; O 0.88 -2.97 -0.47; O -2.23 -0.58 -2.22; O -3.33 -0.23 0.93; O -2.31 2.59 0.21", "imaginary_wavenumber_cm⁻¹": 209}, "end": {"trapped_electrons": {"of_the_highest_filled_level": "Ga with 3 O has 23% (and gains 0.69 e), In with 5 O has 16% (and gains 0.44 e)", "closest_of_those_metals": "Ga–In at 2.57 Å, against 3.19 in the perfect film"}, "metals_about_the_emptied_site": "In2Ga"}, "end_over_the_start_eV": {"r²SCAN": 0.67, "HSE06": 0.73, "DD-PBE0": 0.73, "HISS": 0.75}, "barrier_eV": {"r²SCAN": 1.11, "HSE06": 1.38, "DD-PBE0": 1.53, "HISS": 1.83, "HSE06, relaxed": 1.37}, "barrier's_range_across_methods": {"eV": 0.73, "percent_of_their_mean": 50}, "zero-point_change_eV": -0.09, "rates": {"100 °C": {"prefactor_THz": 130.0, "log10_of_the_rate_per_second": {"DD-PBE0": -6.5, "HISS": -10.6}, "range_in_decades": 4.1}, "250 °C": {"prefactor_THz": 84.0, "log10_of_the_rate_per_second": {"DD-PBE0": -0.8, "HISS": -3.7}, "range_in_decades": 2.9}, "400 °C": {"prefactor_THz": 70.0, "log10_of_the_rate_per_second": {"DD-PBE0": 2.4, "HISS": 0.1}, "range_in_decades": 2.3}}, "notes": ["At the saddle, in r²SCAN, HSE06 and relaxed HSE06, the highest filled level lies over the conduction edge or within 0.3 eV of it, so in a larger cell the band may take its electrons.", "At the end, relaxing in HSE06 led to another structure, with a move of 0.9 Å, so that has no value."]}]}], "note_on_the_runs": "A run of rough relaxations has up to four, with the time of all and the steps of the longest.", "run_times": ["rough r²SCAN relaxations of a search, in our DFT code, 7 runs (179 atoms): 112 to 705 s each on 4 vCPUs (AMD EPYC).", "rough r²SCAN bands, with their saddles and descents, in our DFT code, 25 runs (179 atoms): 195 to 1,879 s each on 8 vCPUs (AMD EPYC, Intel Xeon).", "rough r²SCAN bands, with their saddles and descents, in our DFT code, 13 runs (179 atoms): 190 to 1,602 s each on 4 vCPUs (AMD EPYC, Intel Xeon).", "a rough r²SCAN saddle and its descents, in our DFT code, 4 runs (179 atoms): 308 to 742 s each on 4 vCPUs (AMD EPYC, AMD EPYC 9755, Intel Xeon).", "r²SCAN saddle search and single point, in our DFT code, 6 runs (179 atoms): 333 to 945 s each on 8 vCPUs (AMD EPYC, AMD EPYC 9755, Intel Xeon).", "single points in HSE06, DD-PBE0, HISS, with the search for lower states, in our DFT code, 10 runs (179 atoms): 39 to 136 s each on one H100.", "HSE06 saddle search and single point, in our DFT code, 5 runs (179 atoms): 32 to 42 s each on one H100.", "r²SCAN relaxation and single point, in our DFT code, 5 runs (179 atoms): 180 to 319 s each on 8 vCPUs (AMD EPYC, Intel Xeon).", "HSE06 relaxation and single point, in our DFT code, 5 runs (179 atoms): 21 to 40 s each on one H100.", "the whole cell's rough r²SCAN force constants, by finite differences, in our DFT code, 9 runs (179 atoms): 183 to 279 s each on one H100.", "single point with r²SCAN, then the RPA, in our DFT code, 3 runs (179 atoms): 100 to 108 s each on one H100.", "single points in r²SCAN, HSE06, DD-PBE0, HISS, with the search for lower states, in our DFT code, 4 runs (179 atoms): 40 to 53 s each on one H100."]}